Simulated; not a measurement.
{"material": "Fm-3m ZrN(100) on I4₁/amd ZrSiO₄(110)", "family": "metals on semiconductors and insulators", "design": {"substrate": "ZrSiO4", "film": "ZrN", "fit": 1}, "method": "One abrupt interface between two stoichiometric slabs in vacuum, at 0 K, with the film strained to the substrate. Indices are on the axes of each space group's standard setting. Each crystal was relaxed beforehand in r²SCAN+rVV10 in VASP. The learned potential PET-MAD ranked its faces and endings, and with D3 chose the arrangement, and but for magnetic metals and some other magnets set the film's thinning and inner displacements and each slab's far face, which DFT holds as they are. r²SCAN+rVV10 in our DFT code (PAW, 480 eV, dipole correction) relaxed up to 6 Å on each side of the interface, and the same atoms of each slab alone, for up to three pairs of endings. The values are those of the pair with the highest work of separation less the cost of its two cuts, which is the potential's less what the bare slabs gain in DFT. Band edges are those of the unstrained bulk crystals in HSE06, plus any spin–orbit shift from r²SCAN in VASP, lined up by the atoms' potentials in each slab's middle, and followed to the interface along any field there.", "check_against_measurements": {"summary": "The barriers were compared with published measurements on 249 pairs, whatever face was measured and with a pair's two barriers related by its measured gap, and were 0.45 eV off for electrons and 0.53 for holes (root mean square), with the largest misses on wide gaps. Their differences between two substrates under one metal beat predicting none, though for electrons only narrowly without the gaps of over 5 eV, but those between two metals on one substrate didn't: they were 0.44 eV off against 0.38, though 70% of those measured at 0.2 eV or more had the right sign. The works were compared with those of 62 pairs, mostly from liquid drops on ceramics or glass and then raised by 28% (the median by which the solid metals' calculated surface energies exceed their liquids' measured surface tensions), and were 0.76 J/m² too high on average, most of all on nitrides, SiC and diamond, and their differences were worse than predicting none (1.04 against 0.54 J/m²). The dipole is unchecked. Where two metals' barriers were calculated to differ by 0.65 eV or more, the measured difference was typically a third of that, so a ranking of metals is the calculation's, and may not hold in real contacts. The 25 electron barriers that were calculated at 0.6 eV or less, with 1.5 eV or more for holes, were 0.5 eV too low on average. About a fifth of the library was added after this comparison: most of its magnets, ordered alloys and semimetals, every crystal of over 24 atoms, and those with Pr, Nd or a noble gas. Eleven electron barriers with those metals, seven of them Cr's, were then 0.77 eV off, or 0.43 without Cr on BN, which was 2.2 eV too low. Three more were stopped unfinished.", "properties": {"electron barrier": {"bar": "missed, with an error in a change of substrate of 0.63 eV, against a bar of 0.40 and 1.31 for predicting no change", "least_change_taken_as_resolved": "0.65 eV"}, "hole barrier": {"bar": "missed, with an error in a change of substrate of 0.80 eV, against a bar of 0.40 and 1.71 for predicting no change", "least_change_taken_as_resolved": "0.8 eV"}}, "failed": {"a barrier's change between two metals on one substrate": "an error of 0.44 eV, against a bar of 0.40 and 0.38 for predicting no change", "work of separation": "an error in a change of 1.04 J/m², against a bar of 0.45 and 0.54 for predicting no change"}}, "known_limit": "Against measurements of liquid metals on crystals with a gap, this method's works of separation did worse than predicting no change. They are those of ideal, clean faces, and can be many times the measured ones, above all on diamond, SiC and nitrides.", "warnings": ["Nothing tests how far the two crystals would react in time, or whether this interface could be grown. Other faces, endings or oxygen contents can give very different values."], "caution": "Some of these results are doubtful; see the notes after them.", "substrate": {"formula": "ZrSiO4", "space_group": "I4_1/amd", "lattice_lengths_A": [6.605, 6.605, 5.99], "face": "(110)", "cells_in_the_ending": 1, "outer_planes_before_relaxing": "O₂, ZrSi at 0.9 Å, O₂ at 1.7 Å, O₂ at 2.3 Å", "on_the_relaxed_bare_face": "each element's outermost atom lies at a depth of 0.0 Å for O, 0.8 Å for Si and 1.0 Å for Zr", "hse06_gap_eV": 6.49, "r2scan_rvv10_gap_without_spin_orbit_coupling_eV": 5.27, "spin_orbit_coupling_included": true, "bare_ionisation_energy_eV": 9.26, "bare_electron_affinity_eV": 2.78}, "film": {"formula": "ZrN", "space_group": "Fm-3m", "lattice_lengths_A": [4.58, 4.58, 4.58], "face": "(100)", "cells_in_the_ending": 1, "outer_planes_before_relaxing": "ZrN, ZrN at 2.3 Å", "on_the_relaxed_bare_face": "each element's outermost atom lies at a depth of 0.0 Å for N and 0.2 Å for Zr", "note": "The lattice lengths are the unstrained crystal's, and the bare levels the strained film's.", "bare_work_function_eV": 2.18}, "fit": "8 cells of ZrN(100) on 3 of ZrSiO₄(110), with [010] along [1-10], in 83.9 Å² and 240 atoms; the film is strained by +2.0% and −1.9% in the plane and +0.2% along its normal", "values": {"electron_barrier_eV": 1.29, "hole_barrier_eV": 5.2, "work_of_separation_J_per_m2": 1.15, "shortest_distance_across_A": 2.2, "interface_dipole_eV": -1.88}, "standard_errors": {}, "definitions": {"electron_barrier_eV": "The substrate's conduction edge less the Fermi level.", "hole_barrier_eV": "The Fermi level less the substrate's valence edge.", "work_of_separation_J_per_m2": "The energy to part the interface into two relaxed slabs, with the film still strained.", "shortest_distance_across_A": "The shortest distance between an atom of the substrate and one of the film.", "interface_dipole_eV": "How far joining raises the film's levels against the substrate's, from where a common vacuum level puts them."}, "search": ["the learned potential PET-MAD, with D3's dispersion, relaxed 32 placings, and has a work of separation of 1.28 J/m² for this one", "ZrSiO₄ ends, before relaxing and in one cell of its face, in O₂, ZrSi at 0.9 Å, O₂ at 1.7 Å, O₂ at 2.3 Å", "ZrN ends, before relaxing and in one cell of its face, in ZrN, ZrN at 2.3 Å"], "other_endings": [], "bonding": "shortest distance across 2.20 Å (Zr–O, the film's atom first); contacts within 1.17 times their covalent radii and 0.7 Å of both atoms' shortest: Zr–O 7.1 per nm² at 2.20–2.60 Å", "structure": {"cell_A": [[-7.864, 5.042, 0.0], [-0.918, -10.084, 0.0], [0.0, 0.0, 46.08]], "symbols": "O O Zr Si O O O O Zr Si O O O O Zr Si O O O O Zr Si O O O O Zr Si O O O O Zr Si O O O O Zr Si O O O O Zr Si O O O O Zr Si O O O O Zr Si O O O O Zr Si O O O O Zr Si O O O O Zr Si O O O O Zr Si O O O O Zr Si O O O O Zr Si O O O O Zr Si O O O O Zr Si O O O O Zr Si O O O O Zr Si O O O O Zr Si O O O O Zr Si O O O O Zr Si O O O O Zr Si O O Zr N Zr N Zr N Zr N Zr N Zr N Zr N Zr N Zr N Zr N Zr N Zr N Zr N Zr N Zr N Zr N Zr N Zr N Zr N Zr N Zr N Zr N Zr N Zr N Zr N Zr N Zr N Zr N Zr N Zr N Zr N Zr N Zr N Zr N Zr N Zr N Zr N Zr N Zr N Zr N Zr N Zr N Zr N Zr N Zr N Zr N Zr N Zr N", "substrate_atoms": 144, "positions_from_the_learned_potential_A": [[-6.9, 1.09, 6.95], [-4.18, -1.1, 6.94], [-2.78, -0.0, 7.98], [-4.39, -2.52, 7.74], [-8.06, 2.24, 8.68], [-3.05, -2.23, 8.7], [-1.91, -4.62, 9.38], [-1.33, -0.41, 9.39], [-1.62, -2.52, 10.21], [-5.55, 0.0, 10.24], [-3.37, -3.68, 11.1], [-7.72, 3.68, 11.09], [-2.63, -1.37, 11.69], [-0.6, -3.68, 11.69], [-4.39, -2.52, 12.56], [-2.77, -0.0, 12.56], [-4.08, -0.44, 13.42], [-7.02, 0.44, 13.42], [-0.31, -2.08, 14.03], [-2.92, -2.96, 14.03], [-5.55, -0.0, 14.9], [-1.62, -2.52, 14.9], [-1.76, -1.15, 15.76], [-1.47, -3.89, 15.76], [-6.56, 1.15, 16.37], [-4.54, -1.15, 16.37], [-0.46, -5.04, 17.23], [-4.39, -2.52, 17.23], [-8.01, 2.08, 18.09], [-3.09, -2.08, 18.09], [-1.93, -4.6, 18.7], [-1.3, -0.44, 18.7], [-1.62, -2.52, 19.57], [-5.55, -0.0, 19.57], [-3.36, -3.7, 20.46], [-7.71, 3.69, 20.48], [-2.5, -1.37, 21.09], [-0.62, -3.69, 21.18], [-4.37, -2.54, 21.85], [-2.65, 0.02, 21.88], [-4.01, -0.44, 22.64], [-7.04, 0.44, 22.94], [-0.31, -2.15, 23.61], [-2.95, -2.92, 23.38], [-3.42, -4.97, 24.35], [-1.75, -2.46, 24.39], [-1.87, -1.03, 25.13], [-1.87, -3.78, 25.35], [-2.27, -8.99, 6.95], [-6.5, 3.94, 6.94], [-6.01, -5.04, 7.98], [-6.71, 2.52, 7.74], [-3.43, -7.85, 8.68], [-5.36, 2.82, 8.7], [-4.23, 0.42, 9.38], [-4.56, -5.46, 9.39], [-4.85, -7.56, 10.21], [-0.0, 0.0, 10.24], [-5.68, 1.36, 11.1], [-3.09, -6.41, 11.09], [-5.87, -6.41, 11.69], [-2.91, 1.36, 11.69], [-6.71, 2.52, 12.56], [-6.01, -5.04, 12.56], [-7.31, -5.48, 13.42], [-1.47, 0.44, 13.42], [-3.55, -7.12, 14.03], [-5.24, 2.08, 14.03], [-7.86, 5.04, 14.9], [-3.93, 2.52, 14.9], [-5.0, -6.2, 15.76], [-3.79, 1.15, 15.76], [-1.93, -8.93, 16.37], [-6.85, 3.89, 16.37], [-2.77, -0.0, 17.23], [-6.71, 2.52, 17.23], [-3.38, -8.0, 18.09], [-5.4, 2.96, 18.09], [-4.24, 0.44, 18.7], [-4.54, -5.48, 18.7], [-3.93, 2.52, 19.57], [-7.86, 5.04, 19.57], [-5.69, 1.32, 20.51], [-3.11, -6.38, 20.47], [-5.89, -6.44, 21.11], [-2.85, 1.36, 21.01], [-6.72, 2.52, 21.94], [-6.04, -5.07, 21.93], [-7.33, -5.49, 22.85], [-1.41, 0.57, 22.83], [-3.57, -7.15, 23.31], [-5.26, 2.16, 23.54], [-5.36, -0.02, 24.04], [-3.81, 2.37, 24.31], [-4.51, -6.52, 25.4], [-3.75, 0.9, 24.95], [-4.59, -3.95, 6.95], [-1.87, -6.15, 6.94], [-0.46, -5.04, 7.98], [-2.08, -7.56, 7.74], [-5.74, -2.81, 8.68], [-0.73, -7.27, 8.7], [-7.46, -4.62, 9.38], [-6.88, -0.41, 9.39], [-7.17, -2.52, 10.21], [-3.23, -5.04, 10.24], [-1.05, -8.72, 11.1], [-5.41, -1.36, 11.09], [-8.18, -1.37, 11.69], [-6.15, -3.68, 11.69], [-2.08, -7.56, 12.56], [-8.32, -0.0, 12.56], [-1.76, -5.48, 13.42], [-4.7, -4.6, 13.42], [-5.86, -2.08, 14.03], [-8.47, -2.96, 14.03], [-3.23, -5.04, 14.9], [-7.16, -2.52, 14.9], [-7.31, -1.15, 15.76], [-7.02, -3.89, 15.76], [-4.24, -3.89, 16.37], [-2.22, -6.2, 16.37], [-6.01, -5.04, 17.23], [-2.08, -7.56, 17.23], [-5.7, -2.96, 18.09], [-0.77, -7.12, 18.09], [-7.48, -4.6, 18.7], [-6.85, -0.44, 18.7], [-7.16, -2.52, 19.57], [-3.23, -5.04, 19.57], [-1.06, -8.72, 20.48], [-5.4, -1.37, 20.44], [-8.18, -1.39, 21.21], [-6.15, -3.71, 21.07], [-2.14, -7.48, 21.83], [-0.48, -5.04, 22.06], [-1.75, -5.51, 22.97], [-4.71, -4.67, 22.78], [-5.79, -2.15, 23.36], [-7.61, -3.56, 24.84], [-0.07, -0.11, 24.28], [-6.16, -2.8, 24.84], [-6.05, -1.27, 25.53], [-4.95, -3.77, 25.35], [-6.16, -5.91, 38.94], [-8.12, -4.64, 39.14], [-4.95, -4.02, 36.75], [-6.16, -5.91, 36.78], [-6.16, -5.91, 34.48], [-4.19, -7.17, 34.48], [-4.95, -4.02, 32.18], [-6.16, -5.91, 32.18], [-6.16, -5.89, 29.91], [-4.94, -4.01, 29.87], [-4.94, -4.0, 27.63], [-6.18, -5.88, 27.63], [-0.56, -1.49, 38.94], [-2.52, -0.23, 39.14], [-8.13, -4.65, 36.75], [-0.56, -1.5, 36.78], [-0.56, -1.49, 34.48], [-6.45, 2.29, 34.48], [-8.13, -4.65, 32.18], [-0.56, -1.49, 32.18], [-0.58, -1.48, 29.88], [-8.14, -4.65, 29.84], [-8.09, -4.61, 27.59], [-0.55, -1.54, 27.63], [-2.23, -8.43, 38.94], [-4.19, -7.17, 39.14], [-1.02, -6.54, 36.75], [-2.23, -8.43, 36.78], [-2.23, -8.43, 34.48], [-8.13, -4.65, 34.48], [-1.02, -6.54, 32.18], [-2.23, -8.43, 32.18], [-2.25, -8.45, 29.86], [-1.02, -6.54, 29.89], [-1.02, -6.55, 27.74], [-2.26, -8.41, 27.51], [-4.49, 1.03, 38.94], [-6.45, 2.29, 39.14], [-4.19, -7.17, 36.75], [-4.49, 1.03, 36.78], [-4.49, 1.03, 34.48], [-2.52, -0.23, 34.48], [-4.19, -7.17, 32.18], [-4.49, 1.03, 32.18], [-4.46, 1.02, 29.89], [-4.2, -7.16, 29.84], [-4.23, -7.14, 27.59], [-4.53, 1.04, 27.62], [-7.67, 0.4, 38.94], [-1.77, -3.38, 39.14], [-6.46, 2.29, 36.75], [-7.67, 0.4, 36.78], [-7.67, 0.4, 34.48], [-5.7, -0.86, 34.48], [-6.45, 2.29, 32.18], [-7.67, 0.4, 32.18], [-7.67, 0.4, 29.92], [-6.46, 2.29, 29.88], [-6.48, 2.31, 27.74], [-7.65, 0.39, 27.58], [-3.73, -2.12, 38.94], [-5.7, -0.86, 39.14], [-2.52, -0.24, 36.75], [-3.73, -2.13, 36.78], [-3.74, -2.13, 34.48], [-1.77, -3.39, 34.48], [-2.52, -0.23, 32.18], [-3.74, -2.13, 32.18], [-3.71, -2.11, 29.88], [-2.52, -0.24, 29.75], [-2.42, -0.29, 27.36], [-3.71, -2.1, 27.6], [-6.91, -2.75, 38.94], [-1.01, -6.54, 39.14], [-5.7, -0.87, 36.75], [-6.91, -2.76, 36.78], [-6.91, -2.76, 34.48], [-4.95, -4.02, 34.48], [-5.7, -0.86, 32.18], [-6.91, -2.76, 32.18], [-6.91, -2.77, 29.92], [-5.69, -0.87, 29.89], [-5.72, -0.85, 27.68], [-6.9, -2.76, 27.66], [-2.98, -5.28, 38.94], [-4.94, -4.01, 39.14], [-1.77, -3.39, 36.75], [-2.98, -5.28, 36.78], [-2.98, -5.28, 34.48], [-1.02, -6.54, 34.48], [-1.77, -3.39, 32.18], [-2.98, -5.28, 32.18], [-2.99, -5.28, 29.89], [-1.77, -3.39, 29.86], [-1.74, -3.44, 27.6], [-2.99, -5.29, 27.55]], "relaxed_positions_A": [[-6.9, 1.09, 6.95], [-4.18, -1.1, 6.94], [-2.78, -0.0, 7.98], [-4.39, -2.52, 7.74], [-8.06, 2.24, 8.68], [-3.05, -2.23, 8.7], [-1.91, -4.62, 9.38], [-1.33, -0.41, 9.39], [-1.62, -2.52, 10.21], [-5.55, 0.0, 10.24], [-3.37, -3.68, 11.1], [-7.72, 3.68, 11.09], [-2.63, -1.37, 11.69], [-0.6, -3.68, 11.69], [-4.39, -2.52, 12.56], [-2.77, 0.0, 12.56], [-4.08, -0.44, 13.42], [-7.02, 0.44, 13.42], [-0.31, -2.08, 14.03], [-2.92, -2.96, 14.03], [-5.55, 0.0, 14.9], [-1.62, -2.52, 14.9], [-1.76, -1.15, 15.76], [-1.47, -3.89, 15.76], [-6.56, 1.15, 16.37], [-4.54, -1.15, 16.37], [-0.46, -5.04, 17.23], [-4.39, -2.52, 17.23], [-8.01, 2.08, 18.09], [-3.09, -2.08, 18.09], [-1.93, -4.6, 18.7], [-1.3, -0.44, 18.7], [-1.62, -2.52, 19.57], [-5.55, 0.0, 19.57], [-3.36, -3.68, 20.42], [-7.72, 3.68, 20.45], [-2.62, -1.39, 20.97], [-0.61, -3.68, 21.1], [-4.38, -2.54, 21.85], [-2.75, -0.01, 21.77], [-4.13, -0.4, 22.53], [-7.05, 0.49, 22.87], [-0.34, -2.03, 23.42], [-2.95, -2.76, 23.4], [-3.28, -4.88, 24.34], [-1.67, -2.27, 24.33], [-1.69, -0.86, 25.17], [-1.71, -3.61, 25.3], [-2.27, -8.99, 6.95], [-6.5, 3.94, 6.94], [-6.01, -5.04, 7.98], [-6.71, 2.52, 7.74], [-3.43, -7.85, 8.68], [-5.36, 2.82, 8.7], [-4.23, 0.42, 9.38], [-4.56, -5.46, 9.39], [-4.85, -7.56, 10.21], [-0.0, 0.0, 10.24], [-5.68, 1.36, 11.1], [-3.09, -6.41, 11.09], [-5.87, -6.41, 11.69], [-2.91, 1.36, 11.69], [-6.71, 2.52, 12.56], [-6.01, -5.04, 12.56], [-7.31, -5.48, 13.42], [-1.47, 0.44, 13.42], [-3.55, -7.12, 14.03], [-5.24, 2.08, 14.03], [-7.86, 5.04, 14.9], [-3.93, 2.52, 14.9], [-5.0, -6.2, 15.76], [-3.79, 1.15, 15.76], [-1.93, -8.93, 16.37], [-6.85, 3.89, 16.37], [-2.77, 0.0, 17.23], [-6.71, 2.52, 17.23], [-3.38, -8.0, 18.09], [-5.4, 2.96, 18.09], [-4.24, 0.44, 18.7], [-4.54, -5.48, 18.7], [-3.93, 2.52, 19.57], [-7.86, 5.04, 19.57], [-5.7, 1.35, 20.48], [-3.09, -6.39, 20.43], [-5.88, -6.43, 21.09], [-2.87, 1.34, 20.91], [-6.75, 2.56, 21.97], [-5.97, -5.04, 21.91], [-7.3, -5.37, 22.8], [-1.49, 0.41, 22.67], [-3.65, -7.18, 23.17], [-5.33, 2.25, 23.58], [-5.4, 0.02, 24.01], [-3.82, 2.42, 24.26], [-4.38, -6.5, 25.36], [-3.77, 0.92, 24.87], [-4.59, -3.95, 6.95], [-1.87, -6.15, 6.94], [-0.46, -5.04, 7.98], [-2.08, -7.56, 7.74], [-5.74, -2.81, 8.68], [-0.73, -7.27, 8.7], [-7.46, -4.62, 9.38], [-6.88, -0.41, 9.39], [-7.17, -2.52, 10.21], [-3.23, -5.04, 10.24], [-1.05, -8.72, 11.1], [-5.41, -1.36, 11.09], [-8.18, -1.37, 11.69], [-6.15, -3.68, 11.69], [-2.08, -7.56, 12.56], [-8.32, 0.0, 12.56], [-1.76, -5.48, 13.42], [-4.7, -4.6, 13.42], [-5.86, -2.08, 14.03], [-8.47, -2.96, 14.03], [-3.23, -5.04, 14.9], [-7.16, -2.52, 14.9], [-7.31, -1.15, 15.76], [-7.02, -3.89, 15.76], [-4.24, -3.89, 16.37], [-2.22, -6.2, 16.37], [-6.01, -5.04, 17.23], [-2.08, -7.56, 17.23], [-5.7, -2.96, 18.09], [-0.77, -7.12, 18.09], [-7.48, -4.6, 18.7], [-6.85, -0.44, 18.7], [-7.16, -2.52, 19.57], [-3.23, -5.04, 19.57], [-1.03, -8.72, 20.43], [-5.41, -1.39, 20.4], [-8.17, -1.38, 21.16], [-6.09, -3.71, 21.0], [-2.1, -7.61, 21.93], [-0.49, -5.04, 22.0], [-1.76, -5.42, 22.94], [-4.65, -4.62, 22.78], [-5.81, -2.18, 23.38], [-7.39, -3.66, 25.17], [0.01, 0.25, 24.11], [-6.04, -2.78, 24.89], [-5.95, -1.23, 25.54], [-4.77, -3.69, 25.37], [-5.9, -5.83, 38.88], [-7.86, -4.57, 39.09], [-4.69, -3.94, 36.7], [-5.9, -5.83, 36.73], [-5.9, -5.83, 34.42], [-3.93, -7.09, 34.42], [-4.69, -3.94, 32.12], [-5.9, -5.83, 32.12], [-5.89, -5.83, 29.89], [-4.68, -3.93, 29.81], [-4.66, -3.94, 27.61], [-5.93, -5.81, 27.63], [-0.29, -1.42, 38.88], [-2.26, -0.16, 39.09], [-7.86, -4.57, 36.7], [-0.29, -1.42, 36.73], [-0.29, -1.42, 34.42], [-6.19, 2.36, 34.42], [-7.86, -4.57, 32.12], [-0.29, -1.42, 32.12], [-0.33, -1.39, 29.86], [-7.87, -4.57, 29.77], [-7.81, -4.55, 27.57], [-0.28, -1.43, 27.57], [-1.96, -8.35, 38.88], [-3.93, -7.09, 39.09], [-0.75, -6.46, 36.7], [-1.97, -8.35, 36.73], [-1.97, -8.35, 34.42], [-7.86, -4.57, 34.42], [-0.75, -6.46, 32.12], [-1.97, -8.35, 32.12], [-1.99, -8.37, 29.84], [-0.76, -6.47, 29.79], [-0.76, -6.47, 27.66], [-1.97, -8.36, 27.47], [-4.23, 1.1, 38.88], [-6.19, 2.36, 39.09], [-3.93, -7.09, 36.7], [-4.23, 1.1, 36.73], [-4.23, 1.1, 34.42], [-2.26, -0.16, 34.42], [-3.93, -7.09, 32.12], [-4.23, 1.1, 32.12], [-4.18, 1.09, 29.87], [-3.94, -7.09, 29.75], [-3.97, -7.08, 27.53], [-4.24, 1.11, 27.6], [-7.4, 0.47, 38.88], [-1.5, -3.31, 39.09], [-6.19, 2.36, 36.7], [-7.4, 0.47, 36.73], [-7.41, 0.47, 34.42], [-5.44, -0.79, 34.42], [-6.19, 2.36, 32.12], [-7.41, 0.47, 32.12], [-7.42, 0.48, 29.88], [-6.2, 2.37, 29.79], [-6.22, 2.38, 27.67], [-7.41, 0.47, 27.57], [-3.47, -2.05, 38.88], [-5.44, -0.79, 39.09], [-2.26, -0.16, 36.7], [-3.47, -2.05, 36.73], [-3.47, -2.05, 34.42], [-1.51, -3.31, 34.42], [-2.26, -0.16, 32.12], [-3.47, -2.05, 32.12], [-3.44, -2.03, 29.86], [-2.26, -0.16, 29.69], [-2.22, -0.21, 27.36], [-3.46, -2.03, 27.59], [-6.65, -2.68, 38.88], [-0.75, -6.46, 39.09], [-5.44, -0.79, 36.7], [-6.65, -2.68, 36.73], [-6.65, -2.68, 34.42], [-4.69, -3.94, 34.42], [-5.44, -0.79, 32.12], [-6.65, -2.68, 32.12], [-6.64, -2.69, 29.89], [-5.44, -0.79, 29.81], [-5.46, -0.76, 27.63], [-6.64, -2.69, 27.69], [-2.72, -5.2, 38.88], [-4.68, -3.94, 39.09], [-1.51, -3.31, 36.7], [-2.72, -5.2, 36.73], [-2.72, -5.2, 34.42], [-0.75, -6.46, 34.42], [-1.51, -3.31, 32.12], [-2.72, -5.2, 32.12], [-2.73, -5.2, 29.85], [-1.51, -3.32, 29.77], [-1.48, -3.34, 27.53], [-2.74, -5.21, 27.51]], "largest_force_eV_per_A": 0.075}, "notes_on_the_results": {"warnings": ["The joined cell has rearranged, moving an atom of O in ZrSiO₄ by 2.3 Å, and another search could end elsewhere."]}, "run_times": ["structure search with the learned potential PET-MAD and D3 (240 atoms): 543 s on 16 vCPUs (Intel Xeon).", "r²SCAN+rVV10 potentials and edges of a bulk crystal in our DFT code (12 atoms): 5 s on 16 vCPUs (AMD EPYC).", "HSE06 band edges of a bulk crystal in our DFT code (12 atoms): 9 s on 16 vCPUs (AMD EPYC).", "r²SCAN+rVV10 relaxation of a slab in our DFT code, 3 runs (96 to 240 atoms): 91 to 2,270 s each on 16 vCPUs (Intel Xeon).", "r²SCAN+rVV10 single point of a slab in our DFT code (240 atoms): 242 s on 60 vCPUs (AMD EPYC).", "r²SCAN+rVV10 single point of a slab in our DFT code, 2 runs (96 to 144 atoms): 251 to 314 s each on 16 vCPUs (Intel Xeon)."]}